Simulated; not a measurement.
{"formula": "Ti4Rh2N", "space_group": "Fd-3m", "property": "Bader charges", "method": {"name": "r²SCAN, with Bader's analysis of the density", "program": "our DFT code", "known_error": "In our tests on over 100 crystals, our DFT code's and VASP's mean charges of an element differed by 0.01 e in the median, and by about 0.3 e at most, in perchlorates, where our DFT code's match a calculation with all the electrons."}, "notes": ["Sites are numbered by element in the order of the structure's list, and are given only where an element's atoms differ by 0.05 e or more.", "A Bader charge is not an oxidation state: in a salt it's usually smaller, and in an alloy it also counts how the atoms share the space.", "Our own script averages the atoms' charges, and gives any maximum of the density on a bond between two like atoms of a non-metal or metalloid to those atoms.", "Electrons between the atoms, as in an electride, count as an atom's unless the density has a maximum there."], "values": {"mean_charges_e": {"Ti": 1.42, "Rh": -1.92, "N": -1.84}, "charges_of_unlike_sites_e": {"Ti1": 1.33, "Ti2": 1.45}, "mean_basin_volumes_Å3": {"Ti": 10.0, "Rh": 22.3, "N": 11.8}}, "structure": {"origin_choice": 2, "cell": {"a": 11.552}, "sites": [["Ti", "16c", 0, 0, 0], ["Ti", "48f", 0.4439, 0.125, 0.125], ["Rh", "32e", 0.214, 0.214, 0.214], ["N", "16d", 0.5, 0.5, 0.5]], "relaxed_in": "r²SCAN", "starting_structure": "a guess, made by putting other elements into another crystal's structure, and relaxing or resizing it with learned potentials"}, "ground_state": {"method": "r²SCAN", "program": "our DFT code", "energy_above_hull_meV_per_atom": 10, "magnetic_order": "none"}, "run_times": {"this_property": ["Our DFT code, r²SCAN single point with Bader charges (28 atoms, 6×6×6 k-mesh): 1.7 min on 4 vCPUs (Intel Xeon)."]}}